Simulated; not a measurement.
{"series": "The 180° wall on (21-30), an IDB* with a kink every 2½ cells, whose step moves those kinks, in bulk ZnS that is strained across its polar axis", "what_changes": "the biaxial strain", "about": "These values are gathered from the members' own records, and the series may have further members that aren't given here. A pair of members is compared in the methods that have both. The methods disagree on it if two put it in opposite orders, each by more than any stated margin, and it's otherwise too close to tell if one is within that margin. Signs are counted likewise. A percentage is null where the mean size is within the margin. Agreement between methods doesn't show that they're right.", "quantities": [{"quantity": "the wall's energy, in mJ/m²", "methods_and_checks": ["Plane-wave PAW DFT at 0 K in the DFT code. r²SCAN+rVV10, r²SCAN and PBEsol each have their own structures, and the LDA and HSE06 are single points on the first's, scaled to their own lattices. No directly measured wall energy was found to check these against."], "members": [{"member": "−4%", "r²SCAN+rVV10": 263.9, "r²SCAN": 239.4, "PBEsol": 238.7, "LDA": 271.8, "HSE06": 213.0}, {"member": "−2%", "r²SCAN+rVV10": 229.6, "r²SCAN": 208.0, "PBEsol": 208.7, "LDA": 238.5, "HSE06": 185.4}, {"member": "0%", "r²SCAN+rVV10": 195.9, "r²SCAN": 177.5, "PBEsol": 178.4, "LDA": 204.7, "HSE06": 158.1}, {"member": "+2%", "r²SCAN+rVV10": 164.6, "r²SCAN": 148.9, "PBEsol": 149.7, "LDA": 172.6, "HSE06": 132.6}, {"member": "+4%", "r²SCAN+rVV10": 136.6, "r²SCAN": 123.6, "PBEsol": 123.9, "LDA": 143.3, "HSE06": 110.0}], "agreement": {"margin": 2.0, "all methods": {"on_each_member's_sign": {"agree": 5, "disagree": 0}, "on_each_pair's_order": {"agree": 10, "disagree": 0}}, "r²SCAN against r²SCAN+rVV10": {"on_each_member's_sign": {"agree": 5, "disagree": 0}, "on_each_pair's_order": {"agree": 10, "disagree": 0}, "mean_difference": -18.6, "mean_absolute_difference_as_percent_of_the_mean_size": 9.4, "mean_absolute_difference_in_changes_between_members_as_percent_of_their_mean_size": 9.0}, "PBEsol against r²SCAN+rVV10": {"on_each_member's_sign": {"agree": 5, "disagree": 0}, "on_each_pair's_order": {"agree": 10, "disagree": 0}, "mean_difference": -18.2, "mean_absolute_difference_as_percent_of_the_mean_size": 9.2, "mean_absolute_difference_in_changes_between_members_as_percent_of_their_mean_size": 9.7}, "LDA against r²SCAN+rVV10": {"on_each_member's_sign": {"agree": 5, "disagree": 0}, "on_each_pair's_order": {"agree": 10, "disagree": 0}, "mean_difference": 8.06, "mean_absolute_difference_as_percent_of_the_mean_size": 4.1, "mean_absolute_difference_in_changes_between_members_as_percent_of_their_mean_size": 1.7}, "HSE06 against r²SCAN+rVV10": {"on_each_member's_sign": {"agree": 5, "disagree": 0}, "on_each_pair's_order": {"agree": 10, "disagree": 0}, "mean_difference": -38.3, "mean_absolute_difference_as_percent_of_the_mean_size": 19.3, "mean_absolute_difference_in_changes_between_members_as_percent_of_their_mean_size": 19.0}}}, {"quantity": "the barrier to one step of the whole wall, in mJ/m²", "methods_and_checks": ["Plane-wave PAW DFT at 0 K in the DFT code. r²SCAN+rVV10, r²SCAN and PBEsol each have their own structures, and the LDA and HSE06 are single points on the first's, scaled to their own lattices. These barriers are for a periodic cell, and none has been checked against a measurement. In AlN eight defects' effects on one changed by 100% of their mean size, on average, in a cell of twice the area."], "members": [{"member": "−4%", "r²SCAN+rVV10": 121.0, "r²SCAN": 118.1, "PBEsol": 125.1, "LDA": 136.0, "HSE06": 114.4}, {"member": "−2%", "r²SCAN+rVV10": 102.4, "r²SCAN": 100.1, "PBEsol": 105.9, "LDA": 115.1, "HSE06": 97.3}, {"member": "0%", "r²SCAN+rVV10": 88.1, "r²SCAN": 86.7, "PBEsol": 91.0, "LDA": 98.6, "HSE06": 84.0}, {"member": "+2%", "r²SCAN+rVV10": 77.2, "r²SCAN": 76.6, "PBEsol": 79.4, "LDA": 85.7, "HSE06": 74.5}, {"member": "+4%", "r²SCAN+rVV10": 69.0, "r²SCAN": 69.3, "PBEsol": 70.6, "LDA": 75.7, "HSE06": 67.7}], "agreement": {"margin": 2.0, "all methods": {"on_each_member's_sign": {"agree": 5, "disagree": 0}, "on_each_pair's_order": {"agree": 10, "disagree": 0}}, "r²SCAN against r²SCAN+rVV10": {"on_each_member's_sign": {"agree": 5, "disagree": 0}, "on_each_pair's_order": {"agree": 10, "disagree": 0}, "mean_difference": -1.38, "mean_absolute_difference_as_percent_of_the_mean_size": 1.6, "mean_absolute_difference_in_changes_between_members_as_percent_of_their_mean_size": 6.3}, "PBEsol against r²SCAN+rVV10": {"on_each_member's_sign": {"agree": 5, "disagree": 0}, "on_each_pair's_order": {"agree": 10, "disagree": 0}, "mean_difference": 2.86, "mean_absolute_difference_as_percent_of_the_mean_size": 3.1, "mean_absolute_difference_in_changes_between_members_as_percent_of_their_mean_size": 4.9}, "LDA against r²SCAN+rVV10": {"on_each_member's_sign": {"agree": 5, "disagree": 0}, "on_each_pair's_order": {"agree": 10, "disagree": 0}, "mean_difference": 10.7, "mean_absolute_difference_as_percent_of_the_mean_size": 11.7, "mean_absolute_difference_in_changes_between_members_as_percent_of_their_mean_size": 16.1}, "HSE06 against r²SCAN+rVV10": {"on_each_member's_sign": {"agree": 5, "disagree": 0}, "on_each_pair's_order": {"agree": 10, "disagree": 0}, "mean_difference": -3.96, "mean_absolute_difference_as_percent_of_the_mean_size": 4.3, "mean_absolute_difference_in_changes_between_members_as_percent_of_their_mean_size": 10.1}}}]}